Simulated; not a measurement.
{"material": "Pm-3m RuAl(100) on P6₃/mmc K₃As(0001)", "family": "metals on semiconductors and insulators", "design": {"substrate": "K3As", "film": "RuAl", "fit": 1}, "method": "Our DFT code. r²SCAN+rVV10 with PAW at 480 eV and a dipole correction, on two stoichiometric slabs that meet at one interface, in vacuum. A metal's slab is about 12 Å thick, and another's about 18 to 22 Å, or less in the densest crystals. The learned potential PET-MAD, with D3, thins the strained film, relaxes each slab's far face, and searches the placings of a few stored endings. It moves a magnetic metal, and some other magnets, only as a whole, and those thin as a usual metal does. For up to three pairs of endings, DFT then relaxes up to 6 Å on each side of the interface, with the rest of the film rigid, and the same atoms of each slab alone. The values are those of the pair with the highest work of separation less the cost of its two cuts, which is the potential's less what the bare slabs gain in DFT. Band edges are the unstrained bulk crystals' in HSE06, plus spin–orbit shifts from r²SCAN in VASP where an element is as heavy as Cu (in a magnet, only with Se, Br, Te or I). They are lined up by the atoms' potentials in each slab's middle, and followed to the interface along any field there. Where a metal's carriers enter r²SCAN's own bands, they are read just behind the relaxed atoms. The crystals were relaxed once beforehand in VASP's r²SCAN+rVV10, and PET-MAD ranked their faces.", "check_against_measurements": {"summary": "The barriers were compared with published measurements on 249 pairs, whatever face was measured and with a pair's two barriers related by its measured gap, and were 0.45 eV off for electrons and 0.53 for holes (root mean square), with the largest misses on wide gaps. Their differences between two substrates under one metal beat predicting none, though for electrons only narrowly without the gaps of over 5 eV, but those between two metals on one substrate didn't: they were 0.44 eV off against 0.38, though 70% of those measured at 0.2 eV or more had the right sign. The works were compared with those of 62 pairs, mostly from liquid drops on ceramics or glass and then raised by 28% (the median by which the solid metals' calculated surface energies exceed their liquids' measured surface tensions), and were 0.76 J/m² too high on average, most of all on nitrides, SiC and diamond, and their differences were worse than predicting none (1.04 against 0.54 J/m²). The dipole is unchecked. Where two metals' barriers were calculated to differ by 0.65 eV or more, the measured difference was typically a third of that, so a ranking of metals is the calculation's, and may not hold in real contacts. The 25 electron barriers that were calculated at 0.6 eV or less, with 1.5 eV or more for holes, were 0.5 eV too low on average. About a fifth of the library was added after this comparison: most of its magnets, ordered alloys and semimetals, every crystal of over 24 atoms, and those with Pr, Nd or a noble gas. Eleven electron barriers with those metals, seven of them Cr's, were then 0.77 eV off, or 0.43 without Cr on BN, which was 2.2 eV too low. Three more were stopped unfinished.", "properties": {"electron barrier": {"bar": "missed, with an error in a change of substrate of 0.63 eV, against a bar of 0.40 and 1.31 for predicting no change", "least_change_taken_as_resolved": "0.65 eV"}, "hole barrier": {"bar": "missed, with an error in a change of substrate of 0.80 eV, against a bar of 0.40 and 1.71 for predicting no change", "least_change_taken_as_resolved": "0.8 eV"}}, "failed": {"a barrier's change between two metals on one substrate": "an error of 0.44 eV, against a bar of 0.40 and 0.38 for predicting no change", "work of separation": "an error in a change of 1.04 J/m², against a bar of 0.45 and 0.54 for predicting no change"}}, "known_limit": "Against measurements of liquid metals on crystals with a gap, this method's works of separation did worse than predicting no change. They are those of ideal, clean faces, and can be many times the measured ones, above all on diamond, SiC and nitrides.", "no_result": "In the learned potential PET-MAD the two crystals' atoms mix at once, so the search found no abrupt interface.", "run_times": ["r²SCAN+rVV10 potentials and edges of a bulk crystal in our DFT code (8 atoms): 5 s on 16 vCPUs (AMD EPYC).", "HSE06 band edges of a bulk crystal in our DFT code (8 atoms): 9 s on 16 vCPUs (AMD EPYC)."]}